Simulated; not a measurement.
{"formula": "FrRb3I4", "space_group": "Cmmm", "property": "orbital make-up of the electronic states", "method": {"name": "r²SCAN+rVV10, with Löwdin's projections of the states", "program": "our DFT code", "known_error": "In our tests on 61 crystals, our DFT code and VASP agreed within 0.05 eV on a centre and 1 point on a share nine times in ten, but another choice of orbitals often changes a share by 10 to 60% of itself, and typically moves a centre by 0.1 eV, or by 0.3 for an early metal's d and 0.7 for a metal's p."}, "notes": ["Our DFT code projects the states on free atoms' orbitals, made orthogonal by Löwdin's method, and our own script averages over energy, so counts and shares are approximate.", "A shell's centre is the mean energy of the middle 80% of its filled states, over all its element's atoms, and its marks are the means around their 10% and 90% points. Its count includes its share of the bonds, so a formally empty shell has one too.", "Energies are from the valence-band top, and states are counted down to −17 eV. A shell may have gaps between its marks, so its centre is a mean and needn't be a level. Weight in a distant band can pull a mark far out, and the centre too.", "The shares of the highest filled and the lowest empty state are means over any states that are degenerate with them. Those within 0.3 eV can differ, since a flatter band nearby can outweigh that state.", "These states are calculated without spin–orbit coupling, which would split I 5p and Rb 4p.", "The remaining notes are on the crystal's structure and ground state.", "Nearly all the compounds of Fr from which the hull is built are copies of like elements' compounds, so a missing competing phase is likelier than usual.", "The gap of a halide in r²SCAN+rVV10 is typically 25 to 35% too narrow, by our tests.", "With spin–orbit coupling a gap in r²SCAN+rVV10 is usually too narrow, so it needn't be nearer the real one than the gap without."], "caution": "Some of these results are doubtful; see the notes after them.", "values": {"filled_shells": {"Rb 4p": {"electrons_per_atom": 6.0, "centre_eV": -9.46, "lower_mark_eV": -9.7, "upper_mark_eV": -9.2}, "I 5p": {"electrons_per_atom": 5.7, "centre_eV": -0.43, "lower_mark_eV": -0.8, "upper_mark_eV": -0.2}}, "shares_within_0.3_eV_of_the_valence_band_top_percent": {"I 5p": 97, "the rest": 3}, "shares_within_0.3_eV_of_the_conduction_band_bottom_percent": {"I 5p": 2, "the rest": 98}, "shares_of_the_highest_filled_state_percent": {"I 5p": 98, "the rest": 2}, "shares_of_the_lowest_empty_state_percent": {"the rest": 100}}, "structure": {"cell": {"a": 10.558, "b": 14.886, "c": 5.246}, "sites": [["Fr", "2a", 0, 0, 0], ["Rb", "2b", 0.5, 0, 0], ["Rb", "4f", 0.25, 0.25, 0.5], ["I", "4h", 0.2643, 0, 0.5], ["I", "4i", 0, 0.257, 0]], "relaxed_in": "r²SCAN+rVV10", "starting_structure": "a guess, made by putting other elements into another crystal's structure, with its cell estimated from like compounds, by learned potentials and a fit to DFT's volumes"}, "ground_state": {"method": "r²SCAN+rVV10", "program": "our DFT code", "energy_above_hull_meV_per_atom": 21, "magnetic_order": "none"}, "notes_on_the_results": {"notes": ["The highest energy at which Rb 4p holds most of the states is −9.15 eV, and the next band begins 3.30 eV above that.", "The rest of the states lies in shells that aren't named, such as most elements' outer s, or in no orbital, as between the atoms. At the conduction-band bottom it is so large that the named shells are a poor description. Most metals' empty p shells aren't projected on, so their neighbours' counts and shares take in part of that weight."]}, "run_times": {"this_property": ["Our DFT code, r²SCAN+rVV10 single point with density of states (8 atoms, 45 k-points, 539-point k-mesh for the density of states): 28 s on 16 vCPUs (AMD EPYC)."]}}